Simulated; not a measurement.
{"material": "amorphous Sb₁₅Se₇₄.₈S₁₀.₂", "family": "chalcogenide glasses", "design": {"Ge": 0, "As": 0, "Sb": 15, "Si": 0, "Ga": 0, "chalcogens": {"Se": 88, "S": 12}}, "nominal_atomic_percent": {"Sb": 15, "Se": 74.8, "S": 10.2}, "method": "One small cell of this glass. Two learned potentials were used, both NEPs fitted to r²SCAN-D3. The second is the first, fitted further with 1,739 structures of Sb with S, Se or Te. The second quenched this cell from the melt, at the density of its own larger glasses. The first's quench, which is also among the runs, only gave the glass's own record its density. r²SCAN-D3 in the DFT code relaxed the atoms without spin, with the volume held, and HSE06 was run on the result. A gap lies between a cell's highest filled and lowest empty levels at Γ. The gap without tail states leaves about four orbitals per hundred atoms out of each band. The formation energy is from the elements' crystals, with no correction. The quench is many orders of magnitude faster than any real melt's, and the glass has no hydrogen or pores, so a deposited film may be denser or lighter. This composition may crystallise or unmix when it is really melted. The potentials' structures are approximate, which can leave the gaps a little too narrow, and the second's haven't been compared with measurements. No glass with Sb and without Ge was compared with measurements.", "check_against_measurements": "None of these values has been checked against measurements.", "atoms_in_the_cell": {"S": 8, "Sb": 12, "Se": 60}, "shows_crystalline_order": false, "formation_energy_ev_per_atom": -0.005, "r2scan_gap_ev": null, "r2scan_gap_without_tail_states_ev": 1.616, "hse06_gap_ev": null, "hse06_gap_without_tail_states_ev": 2.155, "relaxation": {"converged": true, "largest_force_left_ev_per_angstrom": 0.046}, "structure_from_the_learned_potential": {"cubic_cell_side_angstrom": 13.608, "positions_angstrom": {"S": [[3.366, 10.028, 6.734], [7.344, 7.303, 1.212], [0.648, 4.946, 0.695], [8.094, 9.151, 9.913], [3.634, 11.043, 0.08], [12.212, 10.62, 1.33], [1.225, 13.424, 12.952], [3.729, 0.741, 1.704]], "Sb": [[10.502, 8.646, 10.08], [2.1, 12.493, 1.429], [4.518, 9.044, 2.869], [5.0, 3.285, 12.66], [10.047, 4.67, 11.161], [3.735, 2.704, 9.345], [5.744, 12.935, 1.866], [2.994, 7.661, 7.408], [8.485, 11.581, 9.94], [9.905, 10.87, 0.366], [3.148, 12.522, 11.725], [2.954, 4.456, 3.437]], "Se": [[10.221, 3.066, 3.399], [7.023, 1.118, 3.346], [5.534, 1.485, 10.833], [11.863, 1.939, 6.295], [1.453, 6.596, 4.049], [13.46, 6.497, 9.095], [12.027, 10.931, 4.523], [8.446, 0.306, 7.003], [4.941, 11.447, 3.837], [10.942, 11.135, 10.785], [11.546, 7.239, 5.015], [1.621, 3.176, 1.527], [0.492, 8.28, 7.692], [1.198, 0.119, 7.532], [7.206, 11.833, 12.238], [1.586, 1.169, 9.687], [13.283, 9.73, 13.227], [11.195, 3.586, 1.319], [2.187, 6.476, 0.155], [8.794, 10.435, 6.325], [6.672, 5.177, 11.731], [12.562, 2.098, 12.16], [7.775, 4.732, 8.248], [1.658, 2.834, 5.172], [0.727, 10.746, 5.156], [9.814, 13.457, 0.765], [1.849, 4.233, 7.031], [6.317, 3.25, 2.605], [12.634, 4.214, 11.238], [6.532, 1.658, 6.822], [12.858, 6.064, 3.461], [5.429, 10.331, 7.406], [1.657, 10.984, 10.193], [2.044, 8.911, 11.151], [12.572, 7.46, 13.286], [3.774, 7.906, 9.924], [2.883, 4.034, 11.396], [10.328, 7.686, 12.556], [10.466, 5.519, 6.202], [5.231, 12.319, 8.672], [5.569, 5.905, 4.99], [6.238, 8.111, 4.648], [8.013, 0.346, 12.948], [7.408, 4.618, 4.213], [8.758, 6.672, 7.323], [8.816, 10.287, 2.688], [5.982, 5.632, 9.51], [1.489, 12.871, 4.846], [9.093, 7.971, 2.337], [12.476, 0.036, 7.52], [9.285, 3.873, 13.562], [6.107, 9.072, 0.765], [4.171, 5.859, 1.213], [8.356, 12.441, 5.155], [9.585, 2.453, 9.82], [4.715, 0.207, 6.89], [13.201, 4.676, 7.622], [11.052, 0.914, 10.783], [11.136, 10.469, 6.642], [11.309, 1.111, 4.139]]}}, "structure_relaxed_by_dft": {"cubic_cell_side_angstrom": 13.608, "positions_angstrom": {"S": [[3.123, 10.093, 6.582], [7.03, 7.389, 1.289], [1.181, 5.272, 0.701], [7.902, 8.953, 9.911], [3.019, 11.135, 0.741], [12.133, 10.408, 1.286], [1.916, 0.537, 13.234], [5.303, 0.512, 0.773]], "Sb": [[10.277, 8.361, 10.046], [3.097, 13.434, 1.65], [4.534, 9.843, 2.173], [5.094, 3.888, 12.577], [10.125, 4.593, 11.079], [3.974, 2.572, 9.384], [6.718, 13.523, 2.647], [2.782, 7.938, 7.76], [8.429, 11.375, 9.741], [9.913, 10.718, 0.163], [3.111, 12.951, 11.432], [2.784, 5.055, 4.015]], "Se": [[9.451, 2.505, 2.918], [5.706, 1.668, 4.37], [5.727, 1.774, 11.208], [12.571, 2.292, 4.943], [0.626, 6.378, 4.666], [13.569, 6.125, 9.389], [11.736, 9.543, 4.418], [9.301, 0.446, 6.986], [5.063, 11.901, 3.801], [10.954, 10.824, 10.399], [10.631, 5.917, 4.848], [1.997, 3.636, 1.928], [0.264, 8.215, 8.287], [1.135, 13.111, 6.07], [7.348, 11.909, 12.116], [2.092, 0.8, 9.555], [13.1, 9.301, 13.25], [9.696, 4.358, 1.498], [2.855, 6.519, 0.055], [8.872, 10.306, 6.448], [6.585, 5.726, 11.357], [12.166, 1.778, 12.296], [6.914, 4.532, 7.863], [2.625, 2.998, 5.713], [0.424, 9.749, 4.502], [10.344, 13.263, 0.245], [2.221, 4.284, 7.593], [5.794, 3.562, 2.975], [12.528, 4.094, 11.938], [7.464, 0.938, 8.609], [12.424, 5.285, 3.57], [5.284, 10.052, 7.029], [1.288, 11.233, 10.639], [2.159, 9.234, 11.481], [12.166, 7.164, 13.335], [3.907, 8.632, 10.054], [2.964, 4.196, 11.187], [9.947, 7.495, 12.574], [10.35, 4.415, 6.787], [5.285, 11.488, 8.941], [5.66, 6.536, 5.273], [5.852, 8.644, 4.393], [8.41, 0.338, 12.577], [7.176, 5.147, 4.05], [8.832, 5.974, 7.63], [8.679, 10.42, 2.503], [5.641, 5.922, 9.229], [0.86, 12.028, 4.027], [8.926, 8.128, 2.45], [12.644, 0.484, 6.448], [8.751, 3.547, 13.091], [6.248, 9.092, 0.28], [3.25, 7.506, 2.191], [8.58, 12.497, 5.488], [9.983, 2.453, 9.518], [5.558, 13.582, 7.75], [13.397, 4.466, 7.799], [11.888, 1.124, 10.107], [11.134, 9.971, 6.728], [11.496, 1.376, 3.017]]}}, "notes_on_the_results": {"why_null": "Values of r2scan_gap_ev and hse06_gap_ev that aren't known to be sound are left out."}, "run_times": ["the first learned potential's quench at 0.5 K/ps in LAMMPS, 4 melts to a run, 4 runs (400 to 401 atoms): 6,105 to 6,293 s each on 4 vCPUs (AMD EPYC).", "the second learned potential's quench at 0.5 K/ps in LAMMPS, 16 melts to a run: 7,442 s on 16 vCPUs (AMD EPYC).", "the second learned potential's quench of small cells in LAMMPS, 6 cells to a run: 96 s on 8 vCPUs (Intel Xeon).", "r²SCAN-D3 relaxation of the atoms in the DFT code, 6 cells to a run: 674 s on 16 vCPUs (Intel Xeon).", "HSE06 single point, 6 cells to a run: 321 s on 16 vCPUs (Intel Xeon).", "r²SCAN-D3 single point, 6 cells to a run: 325 s on 16 vCPUs (Intel Xeon)."]}